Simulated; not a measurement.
{"formula": "TaRh9Sn2", "space_group": "P4/mmm", "property": "orbital make-up of the electronic states", "method": {"name": "r²SCAN, with Löwdin's projections of the states", "program": "our DFT code", "known_error": "In our tests on 61 crystals, our DFT code and VASP agreed within 0.05 eV on a centre and 1 point on a share nine times in ten, but another choice of orbitals often changes a share by 10 to 60% of itself, and typically moves a centre by 0.1 eV, or by 0.3 for an early metal's d and 0.7 for a metal's p."}, "notes": ["Our DFT code projects the states on free atoms' orbitals, made orthogonal by Löwdin's method, and our own script averages over energy, so counts and shares are approximate.", "A shell's centre is the mean energy of the middle 80% of its filled states, over all its element's atoms, and its marks are the means around their 10% and 90% points. Its count includes its share of the bonds, so a formally empty shell has one too.", "Energies are from the Fermi level, and states are counted down to −12 eV, or −17 for Ta 5d, Sn 5s and Sn 5p. A shell may have gaps between its marks, so its centre is a mean and needn't be a level. Weight in a distant band can pull a mark far out, and the centre too.", "Densities of states are of both spins, and are converged to about 5%, except beside narrow peaks and in dips. Those at the Fermi level are averaged over about 0.1 eV, so beside a steep edge they take in its tail.", "The rest of the states lies in shells that aren't named, such as most elements' outer s, or in no orbital, as between the atoms. Most metals' empty p shells aren't projected on, so their neighbours' counts and shares take in part of that weight.", "These states are calculated without spin–orbit coupling, which would split Sn 5p and Ta 5d."], "values": {"filled_shells": {"Ta 5d": {"electrons_per_atom": 3.7, "centre_eV": -3.16, "lower_mark_eV": -5.3, "upper_mark_eV": -0.9}, "Rh 4d": {"electrons_per_atom": 8.3, "centre_eV": -2.61, "lower_mark_eV": -4.9, "upper_mark_eV": -0.6}, "Sn 5s": {"electrons_per_atom": 1.3, "centre_eV": -8.08, "lower_mark_eV": -9.7, "upper_mark_eV": -1.4}, "Sn 5p": {"electrons_per_atom": 2.5, "centre_eV": -4.27, "lower_mark_eV": -6.0, "upper_mark_eV": -1.5}}, "states_at_the_fermi_level_per_eV_per_atom": 0.66, "mean_states_per_eV_per_atom_in_ranges_from_the_fermi_level": {"−1.5 to 0 eV": 1.39, "−0.3 to 0 eV": 0.92, "0 to 0.3 eV": 0.56, "0 to 1.5 eV": 0.49}, "shares_at_the_fermi_level_percent": {"Rh 4d": 76, "Ta 5d": 4, "Sn 5s": 4, "Sn 5p": 3, "the rest": 13}, "states_at_the_fermi_level_per_eV_per_atom_of_its_element": {"Ta 5d": 0.34, "Rh 4d": 0.67, "Sn 5s": 0.14, "Sn 5p": 0.12}}, "structure": {"cell": {"a": 3.905, "c": 11.715}, "sites": [["Ta", "1a", 0, 0, 0], ["Rh", "1c", 0.5, 0.5, 0], ["Rh", "2e", 0, 0.5, 0.5], ["Rh", "2h", 0.5, 0.5, 0.3298], ["Rh", "4i", 0, 0.5, 0.1602], ["Sn", "2g", 0, 0, 0.3339]], "relaxed_in": "r²SCAN", "starting_structure": "a guess, made by putting other elements into another crystal's structure, and relaxing or resizing it with learned potentials"}, "ground_state": {"method": "r²SCAN", "program": "our DFT code", "energy_above_hull_meV_per_atom": 14, "magnetic_order": "none"}, "notes_on_the_results": {"notes": ["Within 1.5 eV of the Fermi level the density of states, per eV and atom and averaged over about 0.1 eV, is highest (2.12) at −1.10 eV. Within 1.5 eV of the Fermi level it is lowest (0.12) at +1.35 eV."]}, "run_times": {"this_property": ["Our DFT code, r²SCAN single point with density of states (12 atoms, 243 k-points, 1,734-point k-mesh for the density of states): 28 s on 16 vCPUs (AMD EPYC)."]}}